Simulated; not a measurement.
{"series": "Diffusion of Cr in place of Si, with one Si vacancy, along grain boundaries of MoSi2 (C11b)", "what_changes": "the boundary", "about": "These values are gathered from the members' own records, and the series may have further members that aren't given here. A pair of members is compared in the methods that have both. The methods disagree on it if two put it in opposite orders, each by more than any stated margin, and it's otherwise too close to tell if one is within that margin. Signs are counted likewise. A percentage is null where the mean size is within the margin. Agreement between methods doesn't show that they're right.", "quantities": [{"quantity": "migration barrier in the easiest direction, in eV", "methods_and_checks": ["r²SCAN forms and saddles in the DFT code, from a learned potential's search, with the other methods as single points on those structures, scaled to their own lattices. They're at 0 K, with one defect in a small periodic cell. Each migration barrier counts from the lowest state in its own cell, so a boundary that binds the mover can have a higher one than the crystal and still carry more. A migration barrier leaves out the cost of forming the defect. Antisites weren't sought beside a guest, while one of the host's own defects stands for any small group that was found with that atom less or more. Too few measurements could be compared to pass or fail our migration barriers in conducting compounds. The mean error of r²SCAN was 1.56 eV for 3 loosely measured activation energies of guests in films of TiN (205% of their size, with all of ours too high). Such measurements disagree widely, and a film may have open gaps between its grains."], "members": [{"member": "(211) twin boundary", "r²SCAN": 2.32, "PBEsol": 2.19, "RPBE": 2.02}, {"member": "(112)[1-10] symmetric tilt boundary", "note": "In PBEsol, no value that counts from the lowest state at the boundary is given. Another form or spin state lies over 0.05 eV below r²SCAN's lowest there, in that method.", "r²SCAN": 1.89, "RPBE": 1.6}, {"member": "(114)[1-10] symmetric tilt boundary", "r²SCAN": 2.06, "PBEsol": 2.2, "RPBE": 2.02}], "agreement": {"margin": 0.05, "RPBE against r²SCAN": {"on_each_member's_sign": {"agree": 3, "disagree": 0}, "on_each_pair's_order": {"agree": 2, "disagree": 0, "too_close_to_tell": 1}, "mean_difference": -0.21, "mean_absolute_difference_as_percent_of_the_mean_size": 10.0, "mean_absolute_difference_in_changes_between_members_as_percent_of_their_mean_size": 60.5}, "PBEsol against r²SCAN": {"on_each_member's_sign": {"agree": 2, "disagree": 0}, "on_each_pair's_order": {"agree": 0, "disagree": 0, "too_close_to_tell": 1}, "mean_difference": 0.005, "mean_absolute_difference_as_percent_of_the_mean_size": 6.2, "mean_absolute_difference_in_changes_between_members_as_percent_of_their_mean_size": 103.8}}}, {"quantity": "segregation energy of the lowest state, in eV (negative where it's bound)", "methods_and_checks": [{"for": ["(211) twin boundary", "(114)[1-10] symmetric tilt boundary"], "about": "r²SCAN forms and saddles in the DFT code, from a learned potential's search, with the other methods as single points on those structures, scaled to their own lattices. They're at 0 K, with one defect in a small periodic cell. Each migration barrier counts from the lowest state in its own cell, so a boundary that binds the mover can have a higher one than the crystal and still carry more. A migration barrier leaves out the cost of forming the defect. Antisites weren't sought beside a guest, while one of the host's own defects stands for any small group that was found with that atom less or more. Too few measurements could be compared to pass or fail our migration barriers in conducting compounds. The mean error of r²SCAN was 1.56 eV for 3 loosely measured activation energies of guests in films of TiN (205% of their size, with all of ours too high). Such measurements disagree widely, and a film may have open gaps between its grains. The perfect crystal's energy, from which a segregation energy counts, is corrected to a cell of 432 sites, by a method's own change there, or else by that of r²SCAN (or RPBE, for RPBE+D4). In MoSi2 and WSi2 a defect's energy can converge slowly with the cell's size. So a weak binding's sign may differ at a lower coverage. "}, {"for": ["(112)[1-10] symmetric tilt boundary"], "about": "r²SCAN forms and saddles in the DFT code, from a learned potential's search, with the other methods as single points on those structures, scaled to their own lattices. They're at 0 K, with one defect in a small periodic cell. Each migration barrier counts from the lowest state in its own cell, so a boundary that binds the mover can have a higher one than the crystal and still carry more. A migration barrier leaves out the cost of forming the defect. Antisites weren't sought beside a guest, while one of the host's own defects stands for any small group that was found with that atom less or more. Too few measurements could be compared to pass or fail our migration barriers in conducting compounds. The mean error of r²SCAN was 1.56 eV for 3 loosely measured activation energies of guests in films of TiN (205% of their size, with all of ours too high). Such measurements disagree widely, and a film may have open gaps between its grains. In MoSi2 and WSi2 a defect's energy can converge slowly with the cell's size. So a weak binding's sign may differ at a lower coverage. For Si sites at this twin the two cells' errors mostly cancel, so the perfect crystal's usual cell is kept. "}], "members": [{"member": "(211) twin boundary", "r²SCAN": -2.09, "PBEsol": -2.06, "RPBE": -1.85}, {"member": "(112)[1-10] symmetric tilt boundary", "note": "In PBEsol, no value that counts from the lowest state at the boundary is given. Another form or spin state lies over 0.05 eV below r²SCAN's lowest there, in that method.", "r²SCAN": -2.14, "RPBE": -1.85}, {"member": "(114)[1-10] symmetric tilt boundary", "r²SCAN": -3.53, "PBEsol": -4.11, "RPBE": -3.61}], "agreement": {"margin": 0.05, "RPBE against r²SCAN": {"on_each_member's_sign": {"agree": 3, "disagree": 0}, "on_each_pair's_order": {"agree": 2, "disagree": 0, "too_close_to_tell": 1}, "mean_difference": 0.15, "mean_absolute_difference_as_percent_of_the_mean_size": 7.9, "mean_absolute_difference_in_changes_between_members_as_percent_of_their_mean_size": 25.7}, "PBEsol against r²SCAN": {"on_each_member's_sign": {"agree": 2, "disagree": 0}, "on_each_pair's_order": {"agree": 1, "disagree": 0}, "mean_difference": -0.275, "mean_absolute_difference_as_percent_of_the_mean_size": 10.9, "mean_absolute_difference_in_changes_between_members_as_percent_of_their_mean_size": 42.4}}}, {"quantity": "migration barrier in the easiest direction less the perfect crystal's, in eV", "methods_and_checks": ["r²SCAN forms and saddles in the DFT code, from a learned potential's search, with the other methods as single points on those structures, scaled to their own lattices. They're at 0 K, with one defect in a small periodic cell. Each migration barrier counts from the lowest state in its own cell, so a boundary that binds the mover can have a higher one than the crystal and still carry more. A migration barrier leaves out the cost of forming the defect. Antisites weren't sought beside a guest, while one of the host's own defects stands for any small group that was found with that atom less or more. Too few measurements could be compared to pass or fail our migration barriers in conducting compounds. The mean error of r²SCAN was 1.56 eV for 3 loosely measured activation energies of guests in films of TiN (205% of their size, with all of ours too high). Such measurements disagree widely, and a film may have open gaps between its grains."], "members": [{"member": "(211) twin boundary", "r²SCAN": 1.52, "PBEsol": 1.41, "RPBE": 1.29}, {"member": "(112)[1-10] symmetric tilt boundary", "note": "In PBEsol, no value that counts from the lowest state at the boundary is given. Another form or spin state lies over 0.05 eV below r²SCAN's lowest there, in that method.", "r²SCAN": 1.09, "RPBE": 0.87}, {"member": "(114)[1-10] symmetric tilt boundary", "r²SCAN": 1.27, "PBEsol": 1.42, "RPBE": 1.29}], "agreement": {"margin": 0.05, "RPBE against r²SCAN": {"on_each_member's_sign": {"agree": 3, "disagree": 0}, "on_each_pair's_order": {"agree": 2, "disagree": 0, "too_close_to_tell": 1}, "mean_difference": -0.143, "mean_absolute_difference_as_percent_of_the_mean_size": 12.1, "mean_absolute_difference_in_changes_between_members_as_percent_of_their_mean_size": 58.1}, "PBEsol against r²SCAN": {"on_each_member's_sign": {"agree": 2, "disagree": 0}, "on_each_pair's_order": {"agree": 0, "disagree": 0, "too_close_to_tell": 1}, "mean_difference": 0.02, "mean_absolute_difference_as_percent_of_the_mean_size": 9.3, "mean_absolute_difference_in_changes_between_members_as_percent_of_their_mean_size": 104.0}}}, {"quantity": "activation energy of that mover's dilute flux in the easiest direction less the perfect crystal's, in eV (with the segregation energy counted)", "methods_and_checks": [{"for": ["(112)[1-10] symmetric tilt boundary"], "about": "r²SCAN forms and saddles in the DFT code, from a learned potential's search, with the other methods as single points on those structures, scaled to their own lattices. They're at 0 K, with one defect in a small periodic cell. Each migration barrier counts from the lowest state in its own cell, so a boundary that binds the mover can have a higher one than the crystal and still carry more. A migration barrier leaves out the cost of forming the defect. Antisites weren't sought beside a guest, while one of the host's own defects stands for any small group that was found with that atom less or more. Too few measurements could be compared to pass or fail our migration barriers in conducting compounds. The mean error of r²SCAN was 1.56 eV for 3 loosely measured activation energies of guests in films of TiN (205% of their size, with all of ours too high). Such measurements disagree widely, and a film may have open gaps between its grains. In MoSi2 and WSi2 a defect's energy can converge slowly with the cell's size. So a weak binding's sign may differ at a lower coverage. For Si sites at this twin the two cells' errors mostly cancel, so the perfect crystal's usual cell is kept. "}, {"for": ["(114)[1-10] symmetric tilt boundary"], "about": "r²SCAN forms and saddles in the DFT code, from a learned potential's search, with the other methods as single points on those structures, scaled to their own lattices. They're at 0 K, with one defect in a small periodic cell. Each migration barrier counts from the lowest state in its own cell, so a boundary that binds the mover can have a higher one than the crystal and still carry more. A migration barrier leaves out the cost of forming the defect. Antisites weren't sought beside a guest, while one of the host's own defects stands for any small group that was found with that atom less or more. Too few measurements could be compared to pass or fail our migration barriers in conducting compounds. The mean error of r²SCAN was 1.56 eV for 3 loosely measured activation energies of guests in films of TiN (205% of their size, with all of ours too high). Such measurements disagree widely, and a film may have open gaps between its grains. The perfect crystal's energy, from which a segregation energy counts, is corrected to a cell of 432 sites, by a method's own change there, or else by that of r²SCAN (or RPBE, for RPBE+D4). In MoSi2 and WSi2 a defect's energy can converge slowly with the cell's size. So a weak binding's sign may differ at a lower coverage. "}], "members": [{"member": "(112)[1-10] symmetric tilt boundary", "note": "In PBEsol, no value that counts from the lowest state at the boundary is given. Another form or spin state lies over 0.05 eV below r²SCAN's lowest there, in that method.", "r²SCAN": -1.05, "RPBE": -0.98}, {"member": "(114)[1-10] symmetric tilt boundary", "r²SCAN": -2.27, "PBEsol": -2.69, "RPBE": -2.32}], "agreement": {"margin": 0.05, "RPBE against r²SCAN": {"on_each_member's_sign": {"agree": 2, "disagree": 0}, "on_each_pair's_order": {"agree": 1, "disagree": 0}, "mean_difference": 0.01, "mean_absolute_difference_as_percent_of_the_mean_size": 3.6, "mean_absolute_difference_in_changes_between_members_as_percent_of_their_mean_size": 9.8}}}]}